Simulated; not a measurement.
{"material": "amorphous Si₆₉Sr₃₁ oxynitride with 31% N", "family": "silicate, aluminate and oxynitride glasses", "design": {"Al": 0, "Mg": 0, "Sr": 31, "La": 0, "Y": 0, "Sc": 0, "Ta": 0, "Ti": 0, "nitrogen": 31}, "nominal_atomic_percent": {"Si": 28.01, "Sr": 12.59, "O": 40.99, "N": 18.41}, "method": "One small cell of this glass, which a learned potential quenched from the melt. r²SCAN in the DFT code relaxed the atoms without spin, in a cell whose volume the potential had set, and HSE06 was run on the result. A gap lies between a cell's highest filled and lowest empty levels at Γ, so tail and defect states count. The formation energy is from the elements' crystals and O₂ and N₂ molecules, with no correction. The quench is many orders of magnitude faster than any real melt's, and the glass has no hydrogen or pores, so a deposited film may be denser or lighter. This composition may crystallise, unmix or lose nitrogen when it is really melted.", "check_against_measurements": "None of these values has been checked against measurements.", "atoms_in_the_cell": {"N": 14, "O": 33, "Si": 22, "Sr": 10}, "shows_crystalline_order": false, "formation_energy_ev_per_atom": -2.449, "r2scan_gap_ev": 3.737, "hse06_gap_ev": 4.65, "relaxation": {"converged": true, "steps": 8, "energy_change_ev": -0.137, "largest_force_left_ev_per_angstrom": 0.052}, "structure_from_the_learned_potential": {"cubic_cell_side_angstrom": 10.388, "positions_angstrom": {"N": [[3.558, 6.191, 6.724], [0.51, 9.645, 7.294], [4.477, 9.756, 4.409], [5.059, 0.465, 1.863], [2.113, 5.208, 0.594], [9.41, 10.101, 5.026], [5.924, 6.641, 8.11], [3.995, 3.035, 0.86], [4.543, 3.706, 5.76], [1.846, 4.458, 6.426], [4.013, 3.489, 8.226], [5.794, 7.893, 2.721], [4.748, 5.734, 1.13], [3.103, 4.432, 3.165]], "O": [[9.637, 3.818, 6.522], [5.809, 7.359, 5.501], [2.516, 7.849, 5.226], [6.82, 10.277, 5.869], [0.744, 1.733, 6.398], [5.162, 2.803, 3.291], [7.084, 6.788, 0.254], [4.563, 1.234, 9.331], [0.058, 0.834, 2.106], [4.658, 8.929, 7.008], [7.164, 10.059, 3.406], [0.673, 9.419, 0.165], [9.838, 7.736, 8.913], [2.032, 1.958, 9.558], [0.265, 4.744, 2.425], [7.952, 6.729, 4.249], [7.277, 8.902, 8.821], [6.591, 2.84, 7.518], [0.022, 6.892, 0.981], [2.348, 8.987, 2.79], [6.703, 2.608, 1.07], [1.849, 10.36, 4.942], [0.872, 3.239, 4.275], [4.607, 1.094, 6.602], [1.174, 5.978, 4.436], [9.779, 4.358, 0.056], [9.126, 1.101, 10.254], [7.957, 2.023, 4.386], [5.72, 5.304, 3.901], [0.668, 6.951, 6.785], [8.913, 9.074, 1.003], [2.144, 8.056, 8.78], [5.215, 8.239, 0.033]], "Si": [[5.701, 7.072, 1.205], [6.414, 7.667, 9.332], [5.07, 2.623, 7.075], [2.817, 9.125, 4.322], [3.559, 2.479, 9.635], [5.588, 9.709, 3.006], [9.942, 8.159, 0.072], [0.479, 5.229, 0.837], [0.429, 0.133, 5.879], [3.484, 4.662, 1.375], [0.797, 8.132, 7.925], [1.955, 6.365, 5.921], [1.442, 4.628, 3.571], [3.445, 4.492, 6.915], [4.576, 4.109, 4.073], [6.353, 6.853, 4.039], [5.297, 2.157, 1.766], [5.19, 10.093, 5.933], [9.911, 0.091, 0.812], [0.651, 3.336, 5.931], [4.92, 7.23, 6.896], [7.932, 0.442, 4.66]], "Sr": [[8.925, 2.77, 2.154], [8.303, 8.318, 6.749], [7.528, 4.062, 5.595], [6.24, 4.442, 9.679], [2.388, 1.205, 2.599], [10.24, 2.675, 8.773], [2.812, 10.333, 8.207], [6.674, 0.4, 10.102], [2.762, 7.711, 0.662], [9.972, 7.933, 3.478]]}}, "structure_relaxed_by_dft": {"cubic_cell_side_angstrom": 10.388, "positions_angstrom": {"N": [[3.553, 6.189, 6.711], [0.498, 9.623, 7.268], [4.487, 9.739, 4.421], [5.054, 0.466, 1.891], [2.112, 5.171, 0.538], [9.402, 10.109, 5.024], [5.939, 6.619, 8.091], [4.006, 3.03, 0.863], [4.541, 3.7, 5.757], [1.819, 4.455, 6.441], [3.976, 3.449, 8.212], [5.789, 7.895, 2.704], [4.719, 5.744, 1.118], [3.096, 4.424, 3.157]], "O": [[9.619, 3.78, 6.556], [5.822, 7.36, 5.483], [2.49, 7.906, 5.295], [6.818, 10.305, 5.896], [0.761, 1.732, 6.399], [5.199, 2.819, 3.285], [7.051, 6.735, 0.226], [4.566, 1.216, 9.362], [0.039, 0.809, 2.126], [4.686, 8.912, 7.026], [7.163, 10.042, 3.426], [0.701, 9.47, 0.15], [9.874, 7.738, 8.918], [2.032, 1.942, 9.605], [0.297, 4.786, 2.443], [7.941, 6.743, 4.19], [7.303, 8.877, 8.838], [6.559, 2.827, 7.528], [0.099, 6.925, 0.977], [2.39, 8.957, 2.789], [6.698, 2.583, 1.055], [1.825, 10.372, 4.891], [0.812, 3.28, 4.293], [4.585, 1.078, 6.609], [1.22, 6.019, 4.441], [9.752, 4.394, 0.107], [9.128, 1.142, 10.271], [7.945, 2.029, 4.377], [5.709, 5.304, 3.92], [0.661, 6.926, 6.812], [8.939, 9.076, 0.982], [2.172, 8.06, 8.756], [5.226, 8.235, 0.018]], "Si": [[5.691, 7.068, 1.192], [6.415, 7.649, 9.312], [5.042, 2.606, 7.071], [2.815, 9.132, 4.333], [3.561, 2.449, 9.648], [5.588, 9.702, 3.014], [9.998, 8.18, 0.066], [0.496, 5.239, 0.852], [0.437, 0.145, 5.87], [3.47, 4.648, 1.367], [0.822, 8.128, 7.914], [1.959, 6.381, 5.94], [1.447, 4.644, 3.607], [3.428, 4.48, 6.906], [4.567, 4.095, 4.073], [6.338, 6.846, 4.026], [5.301, 2.156, 1.77], [5.191, 10.084, 5.951], [9.919, 0.107, 0.799], [0.634, 3.33, 5.944], [4.93, 7.215, 6.876], [7.924, 0.452, 4.664]], "Sr": [[8.91, 2.796, 2.135], [8.34, 8.367, 6.771], [7.518, 4.042, 5.623], [6.185, 4.427, 9.674], [2.393, 1.144, 2.522], [10.294, 2.743, 8.818], [2.798, 10.344, 8.203], [6.663, 0.38, 10.102], [2.784, 7.672, 0.63], [9.903, 8.021, 3.416]]}}, "run_times": ["a learned potential's quench at 7 K/ps in LAMMPS, 4 melts to a run, 4 runs (401 to 402 atoms): 2,771 to 4,075 s each on 4 vCPUs (AMD EPYC).", "a learned potential's quench of 6 small cells in LAMMPS (79 atoms): 258 s on 4 vCPUs (AMD EPYC).", "r²SCAN relaxation, 6 runs (76 to 84 atoms): 38 to 165 s each on 16 vCPUs (Intel Xeon).", "r²SCAN single point, 6 runs (76 to 84 atoms): 8 to 18 s each on 16 vCPUs (Intel Xeon).", "HSE06 single point, 6 runs (76 to 84 atoms): 19 to 53 s each on 16 vCPUs (Intel Xeon)."]}